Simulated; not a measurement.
{"series": "Diffusion of Ni in place of Rh, with one Rh vacancy, along grain boundaries of RhAl (CsCl type)", "what_changes": "the boundary", "about": "These values are gathered from the members' own records, and the series may have further members that aren't given here. A pair of members is compared in the methods that have both. The methods disagree on it if two put it in opposite orders, each by more than any stated margin, and it's otherwise too close to tell if one is within that margin. Signs are counted likewise. A percentage is null where the mean size is within the margin. Agreement between methods doesn't show that they're right.", "quantities": [{"quantity": "migration barrier in the easiest direction, in eV", "methods_and_checks": ["r²SCAN forms and saddles in the DFT code, from a learned potential's search, with the other methods as single points on those structures, scaled to their own lattices. They're at 0 K, with one defect in a small periodic cell. Each migration barrier counts from the lowest state in its own cell, so a boundary that binds the mover can have a higher one than the crystal and still carry more. A migration barrier leaves out the cost of forming the defect. Antisites weren't sought beside a guest, while one of the host's own defects stands for any small group that was found with that atom less or more. Too few measurements could be compared to pass or fail our migration barriers in conducting compounds. The mean error of r²SCAN was 1.56 eV for 3 loosely measured activation energies of guests in films of TiN (205% of their size, with all of ours too high). Such measurements disagree widely, and a film may have open gaps between its grains."], "members": [{"member": "Σ3 (112)[1-10] symmetric tilt boundary", "r²SCAN": 3.31, "PBEsol": 3.22, "RPBE": 2.87}, {"member": "Σ5 (310)[001] symmetric tilt boundary", "r²SCAN": 2.18, "PBEsol": 2.18, "RPBE": 1.91}, {"member": "Σ3 (111)[1-10] symmetric tilt boundary", "note": "For Ni in place of Rh, with one Rh vacancy, at the boundary: its route along [1-10] passes a form with an atom on another element's site, and such routes weren't sought systematically.", "r²SCAN": 2.1, "PBEsol": 1.92, "RPBE": 1.73}], "agreement": {"margin": 0.05, "all methods": {"on_each_member's_sign": {"agree": 3, "disagree": 0}, "on_each_pair's_order": {"agree": 3, "disagree": 0}}, "PBEsol against r²SCAN": {"on_each_member's_sign": {"agree": 3, "disagree": 0}, "on_each_pair's_order": {"agree": 3, "disagree": 0}, "mean_difference": -0.09, "mean_absolute_difference_as_percent_of_the_mean_size": 3.6, "mean_absolute_difference_in_changes_between_members_as_percent_of_their_mean_size": 14.9}, "RPBE against r²SCAN": {"on_each_member's_sign": {"agree": 3, "disagree": 0}, "on_each_pair's_order": {"agree": 3, "disagree": 0}, "mean_difference": -0.36, "mean_absolute_difference_as_percent_of_the_mean_size": 14.2, "mean_absolute_difference_in_changes_between_members_as_percent_of_their_mean_size": 14.0}}}, {"quantity": "segregation energy of the lowest state, in eV (negative where it's bound)", "methods_and_checks": ["r²SCAN forms and saddles in the DFT code, from a learned potential's search, with the other methods as single points on those structures, scaled to their own lattices. They're at 0 K, with one defect in a small periodic cell. Each migration barrier counts from the lowest state in its own cell, so a boundary that binds the mover can have a higher one than the crystal and still carry more. A migration barrier leaves out the cost of forming the defect. Antisites weren't sought beside a guest, while one of the host's own defects stands for any small group that was found with that atom less or more. Too few measurements could be compared to pass or fail our migration barriers in conducting compounds. The mean error of r²SCAN was 1.56 eV for 3 loosely measured activation energies of guests in films of TiN (205% of their size, with all of ours too high). Such measurements disagree widely, and a film may have open gaps between its grains. "], "members": [{"member": "Σ3 (112)[1-10] symmetric tilt boundary", "r²SCAN": -0.45, "PBEsol": -0.39, "RPBE": -0.38}, {"member": "Σ5 (310)[001] symmetric tilt boundary", "r²SCAN": -0.8, "PBEsol": -0.82, "RPBE": -0.75}, {"member": "Σ3 (111)[1-10] symmetric tilt boundary", "note": "For Ni in place of Rh, with one Rh vacancy, at the boundary: its route along [1-10] passes a form with an atom on another element's site, and such routes weren't sought systematically.", "r²SCAN": -0.2, "PBEsol": -0.19, "RPBE": -0.15}], "agreement": {"margin": 0.05, "all methods": {"on_each_member's_sign": {"agree": 3, "disagree": 0}, "on_each_pair's_order": {"agree": 3, "disagree": 0}}, "PBEsol against r²SCAN": {"on_each_member's_sign": {"agree": 3, "disagree": 0}, "on_each_pair's_order": {"agree": 3, "disagree": 0}, "mean_difference": 0.0167, "mean_absolute_difference_as_percent_of_the_mean_size": 6.2, "mean_absolute_difference_in_changes_between_members_as_percent_of_their_mean_size": 13.3}, "RPBE against r²SCAN": {"on_each_member's_sign": {"agree": 3, "disagree": 0}, "on_each_pair's_order": {"agree": 3, "disagree": 0}, "mean_difference": 0.0567, "mean_absolute_difference_as_percent_of_the_mean_size": 11.7, "mean_absolute_difference_in_changes_between_members_as_percent_of_their_mean_size": 3.3}}}, {"quantity": "migration barrier in the easiest direction less the perfect crystal's, in eV", "methods_and_checks": ["r²SCAN forms and saddles in the DFT code, from a learned potential's search, with the other methods as single points on those structures, scaled to their own lattices. They're at 0 K, with one defect in a small periodic cell. Each migration barrier counts from the lowest state in its own cell, so a boundary that binds the mover can have a higher one than the crystal and still carry more. A migration barrier leaves out the cost of forming the defect. Antisites weren't sought beside a guest, while one of the host's own defects stands for any small group that was found with that atom less or more. Too few measurements could be compared to pass or fail our migration barriers in conducting compounds. The mean error of r²SCAN was 1.56 eV for 3 loosely measured activation energies of guests in films of TiN (205% of their size, with all of ours too high). Such measurements disagree widely, and a film may have open gaps between its grains."], "members": [{"member": "Σ3 (112)[1-10] symmetric tilt boundary", "r²SCAN": -0.34, "PBEsol": -0.36, "RPBE": -0.33}, {"member": "Σ5 (310)[001] symmetric tilt boundary", "r²SCAN": -1.47, "PBEsol": -1.4, "RPBE": -1.3}, {"member": "Σ3 (111)[1-10] symmetric tilt boundary", "note": "For Ni in place of Rh, with one Rh vacancy, at the boundary: its route along [1-10] passes a form with an atom on another element's site, and such routes weren't sought systematically.", "r²SCAN": -1.55, "PBEsol": -1.66, "RPBE": -1.48}], "agreement": {"margin": 0.05, "all methods": {"on_each_member's_sign": {"agree": 3, "disagree": 0}, "on_each_pair's_order": {"agree": 3, "disagree": 0}}, "PBEsol against r²SCAN": {"on_each_member's_sign": {"agree": 3, "disagree": 0}, "on_each_pair's_order": {"agree": 3, "disagree": 0}, "mean_difference": -0.02, "mean_absolute_difference_as_percent_of_the_mean_size": 6.0, "mean_absolute_difference_in_changes_between_members_as_percent_of_their_mean_size": 14.9}, "RPBE against r²SCAN": {"on_each_member's_sign": {"agree": 3, "disagree": 0}, "on_each_pair's_order": {"agree": 3, "disagree": 0}, "mean_difference": 0.0833, "mean_absolute_difference_as_percent_of_the_mean_size": 7.4, "mean_absolute_difference_in_changes_between_members_as_percent_of_their_mean_size": 13.2}}}, {"quantity": "activation energy of that mover's dilute flux in the easiest direction less the perfect crystal's, in eV (with the segregation energy counted)", "methods_and_checks": ["r²SCAN forms and saddles in the DFT code, from a learned potential's search, with the other methods as single points on those structures, scaled to their own lattices. They're at 0 K, with one defect in a small periodic cell. Each migration barrier counts from the lowest state in its own cell, so a boundary that binds the mover can have a higher one than the crystal and still carry more. A migration barrier leaves out the cost of forming the defect. Antisites weren't sought beside a guest, while one of the host's own defects stands for any small group that was found with that atom less or more. Too few measurements could be compared to pass or fail our migration barriers in conducting compounds. The mean error of r²SCAN was 1.56 eV for 3 loosely measured activation energies of guests in films of TiN (205% of their size, with all of ours too high). Such measurements disagree widely, and a film may have open gaps between its grains. "], "members": [{"member": "Σ3 (112)[1-10] symmetric tilt boundary", "r²SCAN": -0.8, "PBEsol": -0.75, "RPBE": -0.72}, {"member": "Σ5 (310)[001] symmetric tilt boundary", "r²SCAN": -2.27, "PBEsol": -2.22, "RPBE": -2.05}, {"member": "Σ3 (111)[1-10] symmetric tilt boundary", "note": "For Ni in place of Rh, with one Rh vacancy, at the boundary: its route along [1-10] passes a form with an atom on another element's site, and such routes weren't sought systematically.", "r²SCAN": -1.75, "PBEsol": -1.85, "RPBE": -1.62}], "agreement": {"margin": 0.05, "all methods": {"on_each_member's_sign": {"agree": 3, "disagree": 0}, "on_each_pair's_order": {"agree": 3, "disagree": 0}}, "PBEsol against r²SCAN": {"on_each_member's_sign": {"agree": 3, "disagree": 0}, "on_each_pair's_order": {"agree": 3, "disagree": 0}, "mean_difference": 0.0, "mean_absolute_difference_as_percent_of_the_mean_size": 4.1, "mean_absolute_difference_in_changes_between_members_as_percent_of_their_mean_size": 10.2}, "RPBE against r²SCAN": {"on_each_member's_sign": {"agree": 3, "disagree": 0}, "on_each_pair's_order": {"agree": 3, "disagree": 0}, "mean_difference": 0.143, "mean_absolute_difference_as_percent_of_the_mean_size": 8.9, "mean_absolute_difference_in_changes_between_members_as_percent_of_their_mean_size": 9.5}}}]}